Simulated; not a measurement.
{"title": "Ordered monolayers of R–OH (R = octadecyl) on bare MgO(100)", "method": "Plane-wave PAW DFT in VASP 6.6.1, at 0 K with no vibrations. rev-vdW-DF2 relaxed the structures, and r²SCAN+rVV10, optB88-vdW and BEEF-vdW are single points on those. The three vdW-DFs use VASP's recommended PAW datasets at 500 eV, and r²SCAN+rVV10 harder ones at 600 eV. The single points have real-space projectors, a dipole correction and on a metal a finer mesh of k-points than the relaxations. Smearing is Gaussian, of 0.15 eV on a metal and otherwise 0.03, and energies are extrapolated to none. At each density, rigid molecules with extended chains were packed from random starts, the learned potential PET-MAD-S with D3 relaxed and varied the best of those, and DFT relaxed the lowest few. The free molecule is the lowest of up to four conformers, with its chain extended. A second search on the potential began from the lowest arrangements of the heads and their protons that it had found with ethyl tails.", "known_errors": "This kind of calculation missed our marks against measured monolayers, each of which was compared at its measured density, or else at the one with the lowest energy per molecule. For 33 layers the change of work function was off by 0.5 to 0.6 eV (69 to 87%, by the functional), mostly too negative, which is about as poor as guessing one value. Only 8 of those were measured from a clean face, and there rev-vdW-DF2 was off by 0.4 eV (56%). The tilts of 22 were off by 23° (109%), mostly too large. The thicknesses of 13 were off by 18%, and the densities of 18 by 19%, both mostly too small. The energies are unchecked. A second, harder search of 55 random layers found a packing over 0.1 eV lower for 3 of them, by up to 0.3 eV (16%). It moved their changes of work function, which depend strongly on the packing, by about 0.14 eV (12%) on average, and by up to 1.6 eV. Finer k-points moved 16 layers' energies by at most 0.02 eV (0.3% on average). The layer is a perfect crystal with at most three molecules in its cell, on a flat face. So small a cell can space the heads unevenly, which overstates a layer's crowding. A real layer has disordered chains, domains and pinholes, and may rebuild the face, as thiolates do on Cu, Ag and Au by binding adatoms. The search started from the stated form of the head, with acidic protons free to move, so another form may be lower. No barrier to forming the layer, or to its falling apart, was calculated. The energies leave out the entropy that a gas loses on binding, and any solvent, so they don't by themselves say which density forms. ", "face": {"name": "bare MgO(100)", "made": "The slab was cut from the bulk crystal, with 3 planes, of which the lowest is held. Its back is bare and relaxed. It keeps the lattice constants of r²SCAN+rVV10, and was relaxed again in each layer's own cell."}, "molecule": {"formula": "C₁₈H₃₈O", "smiles": "OCCCCCCCCCCCCCCCCCC", "R": "octadecyl"}, "equation": "R–OH → RO* + H*", "notation": "* marks what is on the face, and a negative energy is downhill from the clean face and the gas. The H* is on one of the face's anions. A tilt is from the face's normal, and the thickness runs from the clean face's highest atom to each molecule's highest, both other than H, and is averaged over the cell's molecules. The change of work function is that of the vacuum level over the face, against that under the slab. It leaves out band bending.", "layers": [{"molecules_per_nm²": 4.55, "area_per_molecule_Å²": 22.0, "molecules_in_the_cell": 2, "k_points": "3×3", "energy_of_the_equation_per_molecule_eV": {"rev-vdW-DF2": -2.27, "r²SCAN+rVV10": -2.39, "optB88-vdW": -2.96, "BEEF-vdW": -1.71}, "energy_per_area_in_rev-vdW-DF2_eV_per_nm²": -10.3, "change_of_work_function_eV": {"rev-vdW-DF2": 0.01, "r²SCAN+rVV10": 0.08, "optB88-vdW": 0.01, "BEEF-vdW": 0.08}, "tilt_of_each_tail_degrees": [39, 39], "thickness_Å": 20.0, "gauche_bonds_within_the_cell's_tails": 0, "each_molecule's_bonds_to_the_face_Å": ["O–Mg 2.08", "O–Mg 2.07"], "packings_relaxed_with_the_potential": 448, "DFT's_other_packings_above_it_eV_per_molecule": [0.06, 0.13], "notes_on_the_results": {"doubts": ["Protons moved as it relaxed. In each cell the molecules have given 1 to the face, where by the equation they give 2. The values are of the relaxed structure."]}}, {"molecules_per_nm²": 3.79, "area_per_molecule_Å²": 26.4, "molecules_in_the_cell": 1, "k_points": "3×4", "energy_of_the_equation_per_molecule_eV": {"rev-vdW-DF2": -2.12, "r²SCAN+rVV10": -2.2, "optB88-vdW": -2.8, "BEEF-vdW": -1.67}, "energy_per_area_in_rev-vdW-DF2_eV_per_nm²": -8.0, "change_of_work_function_eV": {"rev-vdW-DF2": -0.48, "r²SCAN+rVV10": -0.46, "optB88-vdW": -0.49, "BEEF-vdW": -0.48}, "tilt_of_each_tail_degrees": [48], "thickness_Å": 17.2, "gauche_bonds_within_the_cell's_tails": 0, "each_molecule's_bonds_to_the_face_Å": ["O–Mg 2.19"], "packings_relaxed_with_the_potential": 203, "DFT's_other_packings_above_it_eV_per_molecule": [0.04, 0.09], "doubts": ["Some of these results are doubtful; see the notes after them."], "notes_on_the_results": {"doubts": ["Protons moved as it relaxed. In each cell the molecules have given none to the face, where by the equation they give 1. The values are of the relaxed structure."]}}, {"molecules_per_nm²": 3.25, "area_per_molecule_Å²": 30.8, "molecules_in_the_cell": 2, "k_points": "2×3", "energy_of_the_equation_per_molecule_eV": {"rev-vdW-DF2": -2.17, "r²SCAN+rVV10": -2.3, "optB88-vdW": -2.83, "BEEF-vdW": -1.66}, "energy_per_area_in_rev-vdW-DF2_eV_per_nm²": -7.0, "change_of_work_function_eV": {"rev-vdW-DF2": 0.01, "r²SCAN+rVV10": 0.06, "optB88-vdW": 0.01, "BEEF-vdW": 0.06}, "tilt_of_each_tail_degrees": [56, 56], "thickness_Å": 15.1, "gauche_bonds_within_the_cell's_tails": 0, "each_molecule's_bonds_to_the_face_Å": ["O–Mg 2.10", "O–Mg 2.04"], "packings_relaxed_with_the_potential": 424, "DFT's_other_packings_above_it_eV_per_molecule": [0.0, 0.14], "notes_on_the_results": {"doubts": ["Protons moved as it relaxed. In each cell the molecules have given 1 to the face, where by the equation they give 2. The values are of the relaxed structure."]}}], "between_the_densities": {"molecules_per_nm²_with_the_lowest_energy_per_molecule": {"rev-vdW-DF2": 4.55, "r²SCAN+rVV10": 4.55, "optB88-vdW": 4.55, "BEEF-vdW": 4.55}, "one_density_is_within_0.05_eV_of_the_lowest_in_every_method": true, "energy_of_each_added_molecule_eV": {"from 3.25 to 3.79 per nm²": {"rev-vdW-DF2": -1.8, "r²SCAN+rVV10": -1.6, "optB88-vdW": -2.6, "BEEF-vdW": -1.7}, "from 3.79 to 4.55 per nm²": {"rev-vdW-DF2": -3.0, "r²SCAN+rVV10": -3.3, "optB88-vdW": -3.7, "BEEF-vdW": -1.9}}, "note": "An added molecule's energy is a small difference between two layers, which magnifies their errors several times."}, "structure_of_one_layer": {"molecules_per_nm²": 4.55, "cell_Å": [[-5.933, 2.966, 0.0], [-2.966, -5.933, 0.0], [0.0, 0.0, 48.0]], "atoms_Å": ["Mg -5.95 -0.01 1.04 held", "O -4.47 -1.49 1.00 held", "Mg -4.46 -1.49 3.14", "O -5.97 -0.02 3.15", "Mg -5.90 0.05 5.23", "O -4.49 -1.45 5.25", "Mg -0.02 -0.01 1.04 held", "O -4.47 1.48 1.00 held", "Mg -4.47 1.49 3.14", "O -0.01 -0.00 3.16", "Mg -0.11 -0.08 5.41", "O -4.44 1.49 5.24", "Mg -2.98 -0.01 1.04 held", "O -1.50 -1.49 1.00 held", "Mg -1.51 -1.49 3.15", "O -2.99 -0.01 3.13", "Mg -2.99 0.00 5.22", "O -1.52 -1.51 5.27", "Mg -5.95 -2.97 1.04 held", "O -4.47 -4.46 1.00 held", "Mg -4.44 -4.46 3.15", "O -5.96 -2.96 3.14", "Mg -5.88 -3.03 5.21", "O -4.46 -4.47 5.23", "Mg -2.98 -2.97 1.04 held", "O -7.43 -1.49 1.00 held", "Mg -7.45 -1.49 3.12", "O -2.97 -2.98 3.17", "Mg -3.05 -2.89 5.40", "O -7.34 -1.46 5.40", "O -3.15 -3.07 7.48", "C -2.83 -2.15 8.53", "C -4.08 -1.74 9.29", "C -3.81 -0.79 10.47", "C -5.09 -0.46 11.25", "C -4.88 0.42 12.48", "C -6.17 0.68 13.26", "C -6.00 1.59 14.48", "C -7.29 1.82 15.26", "C -7.13 2.77 16.45", "C -8.43 2.99 17.24", "C -8.26 3.94 18.42", "C -9.55 4.17 19.21", "C -9.38 5.11 20.40", "C -10.66 5.35 21.19", "C -10.48 6.29 22.38", "C -11.76 6.53 23.19", "C -11.56 7.48 24.37", "C -12.84 7.71 25.17", "H -2.33 -1.27 8.08", "H -2.09 -2.61 9.22", "H -4.78 -1.26 8.58", "H -4.59 -2.65 9.66", "H -3.34 0.14 10.10", "H -3.08 -1.26 11.16", "H -5.81 0.04 10.57", "H -5.58 -1.40 11.56", "H -4.43 1.39 12.18", "H -4.14 -0.06 13.16", "H -6.92 1.13 12.58", "H -6.60 -0.29 13.59", "H -5.23 1.16 15.15", "H -5.59 2.57 14.15", "H -7.69 0.85 15.61", "H -8.06 2.23 14.57", "H -6.74 3.74 16.10", "H -6.35 2.37 17.13", "H -9.20 3.39 16.55", "H -8.81 2.02 17.59", "H -7.87 4.92 18.06", "H -7.48 3.55 19.10", "H -10.33 4.57 18.53", "H -9.94 3.20 19.57", "H -8.60 4.71 21.08", "H -8.98 6.09 20.05", "H -11.06 4.37 21.55", "H -11.44 5.75 20.52", "H -9.70 5.88 23.05", "H -10.09 7.26 22.02", "H -12.54 6.93 22.52", "H -12.15 5.56 23.56", "H -10.77 7.09 25.03", "H -11.18 8.45 23.99", "H -13.65 8.11 24.54", "H -12.68 8.42 26.00", "H -13.21 6.76 25.61", "O -8.50 -2.57 7.36", "C -7.85 -3.45 8.26", "C -7.67 -2.80 9.63", "C -8.99 -2.52 10.35", "C -8.82 -1.65 11.58", "C -10.12 -1.38 12.33", "C -9.94 -0.44 13.53", "C -11.23 -0.19 14.30", "C -11.06 0.74 15.49", "C -12.34 0.97 16.28", "C -12.17 1.91 17.47", "C -13.45 2.13 18.27", "C -13.28 3.08 19.45", "C -14.57 3.30 20.25", "C -14.40 4.25 21.43", "C -15.69 4.47 22.22", "C -15.52 5.39 23.43", "C -16.83 5.63 24.18", "C -16.68 6.52 25.41", "H -6.85 -3.76 7.87", "H -8.44 -4.39 8.37", "H -7.02 -3.44 10.26", "H -7.12 -1.85 9.48", "H -9.46 -3.48 10.63", "H -9.69 -2.04 9.65", "H -8.09 -2.12 12.27", "H -8.36 -0.68 11.29", "H -10.56 -2.34 12.67", "H -10.86 -0.94 11.63", "H -9.18 -0.87 14.21", "H -9.52 0.52 13.18", "H -11.99 0.23 13.61", "H -11.65 -1.16 14.64", "H -10.66 1.72 15.14", "H -10.28 0.33 16.16", "H -12.73 -0.00 16.64", "H -13.12 1.37 15.60", "H -11.38 1.51 18.14", "H -11.79 2.89 17.11", "H -13.83 1.15 18.63", "H -14.24 2.52 17.59", "H -12.49 2.69 20.12", "H -12.91 4.06 19.08", "H -15.36 3.68 19.57", "H -14.94 2.32 20.62", "H -14.02 5.23 21.06", "H -13.61 3.86 22.10", "H -16.46 4.89 21.54", "H -16.08 3.49 22.55", "H -14.78 4.96 24.12", "H -15.11 6.36 23.10", "H -17.57 6.07 23.49", "H -17.26 4.65 24.49", "H -16.00 6.07 26.15", "H -17.65 6.69 25.91", "H -16.27 7.51 25.13", "H -2.98 -4.06 7.71", "H -7.61 -1.77 6.35"]}, "run_times": ["rev-vdW-DF2 relaxation of a molecule in VASP, with the learned potential PET-MAD-S choosing the steps, 2 runs (57 atoms): 377 to 434 s each on 32 vCPUs (AMD EPYC).", "single points of a molecule in VASP, in rev-vdW-DF2, optB88-vdW, BEEF-vdW (57 atoms): 462 s on 32 vCPUs (AMD EPYC).", "single points of a molecule in VASP, in r²SCAN+rVV10 (57 atoms): 810 s on 32 vCPUs (AMD EPYC).", "search over packings with the learned potential PET-MAD-S and D3, 12 runs (48 to 156 atoms): 359 to 1,704 s each on 32 vCPUs (AMD EPYC, Intel Xeon).", "rev-vdW-DF2 relaxation in VASP, with the learned potential PET-MAD-S choosing the steps, 9 runs (75 to 156 atoms): 479 to 1,375 s each on 32 vCPUs (AMD EPYC, Intel Xeon).", "rev-vdW-DF2 relaxation in VASP, with the learned potential PET-MAD-S choosing the steps, 6 runs (18 to 42 atoms): 245 to 577 s each on 16 vCPUs (AMD EPYC).", "single points in VASP, in rev-vdW-DF2, optB88-vdW, BEEF-vdW, 3 runs (75 to 156 atoms): 379 to 672 s each on 32 vCPUs (AMD EPYC, Intel Xeon).", "single points in VASP, in r²SCAN+rVV10, 6 runs (18 to 156 atoms): 198 to 1,035 s each on 32 vCPUs (AMD EPYC, Intel Xeon).", "single points in VASP, in rev-vdW-DF2, with spin, 3 runs (75 to 156 atoms): 197 to 547 s each on 32 vCPUs (AMD EPYC, Intel Xeon).", "single points in VASP, in rev-vdW-DF2, optB88-vdW, BEEF-vdW, 3 runs (18 to 42 atoms): 414 to 561 s each on 16 vCPUs (AMD EPYC).", "search over packings with the learned potential PET-MAD-S and D3, 6 runs (27 to 75 atoms): 136 to 447 s each on 16 vCPUs (AMD EPYC, Intel Xeon)."]}